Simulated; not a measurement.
{"formula": "YTi2Sn", "space_group": "Cmcm", "property": "Bader charges", "method": {"name": "r²SCAN, with Bader's analysis of the density", "program": "our DFT code", "known_error": "In our tests on over 100 crystals, our DFT code's and VASP's mean charges of an element differed by 0.01 e in the median, and by about 0.3 e at most, in perchlorates, where our DFT code's match a calculation with all the electrons."}, "notes": ["A Bader charge is not an oxidation state: in a salt it's usually smaller, and in an alloy it also counts how the atoms share the space.", "Our own script averages the atoms' charges, and gives any maximum of the density on a bond between two like atoms of a non-metal or metalloid to those atoms.", "Electrons between the atoms, as in an electride, count as an atom's unless the density has a maximum there.", "The values leave out spin–orbit coupling."], "caution": "Some of these results are doubtful; see the notes after them.", "values": {"mean_charges_e": {"Y": 1.53, "Ti": null, "Sn": -2.16}, "mean_basin_volumes_Å3": {"Y": 17.9, "Ti": 16.1, "Sn": 38.1}, "electrons_outside_the_atoms_per_formula_unit": null}, "structure": {"cell": {"a": 4.208, "b": 20.285, "c": 4.209}, "sites": [["Y", "4c", 0, 0.1894, 0.25], ["Ti", "4c", 0, 0.5466, 0.25], ["Ti", "4c", 0, 0.9535, 0.25], ["Sn", "4c", 0, 0.3502, 0.25]], "relaxed_in": "r²SCAN", "starting_structure": "a guess, made by putting other elements into another crystal's structure, and relaxing or resizing it with learned potentials"}, "ground_state": {"method": "r²SCAN", "program": "our DFT code", "energy_above_hull_meV_per_atom": 1, "magnetic_order": "ferromagnetic", "kind_of_order_is_decided_in_this_method": false}, "notes_on_the_results": {"notes": ["The density has maxima away from the nuclei, whose 0.34 electrons per formula unit belong to no atom.", "Some are so faint that a small change of the density could remove them. Ti has +0.48 e with them and about +0.31 without, so its charge is not settled.", "The remaining notes are on the crystal's structure and ground state.", "The magnetic order is undecided, since a rougher run with opposed spins, which are slight within the atomic spheres, ended near or below parallel spins and wasn't followed up. DFT often gives a metal weak moments that the real one lacks, so this one's may not be real."]}, "run_times": {"this_property": ["Our DFT code, r²SCAN single point with Bader charges (8 atoms, 560 k-points, spin-polarised): 42 s on 16 vCPUs (AMD EPYC)."]}}